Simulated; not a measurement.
{"series": "Wet etching by NH₂O⁻, with 3 further water molecules: Si(OH)₃ bound to SiH₃ through a bridge", "what_changes": "the bridge", "about": "These values are gathered from the members' own records, and the series may have further members that aren't given here. A pair of members is compared in the methods that have both. The methods disagree on it if two put it in opposite orders, each by more than any stated margin, and it's otherwise too close to tell if one is within that margin. Signs are counted likewise. A percentage is null where the mean size is within the margin. Agreement between methods doesn't show that they're right.", "quantities": [{"quantity": "the free-energy barrier at 25 °C, in kJ/mol, as the largest rise from the separate reactants, their complex or an intermediate", "methods_and_checks": ["Each cluster is a free molecule, whose name gives the bond that breaks after a dash, or as atoms 1 and 2 of its SMILES, and one step's rate isn't a film's etch rate. The functionals' values are def2-TZVPD single points by PySCF 2.15.1, in SMD water unless another continuum is named, on B3LYP-D4's structures, which a learned potential proposed, and with B3LYP-D4's vibrations. Any CCSD(T) is Psi4 1.11's DLPNO, with MP2's correction to the basis limit and ωB97M-V's solvation. The separate reactants are the cluster alone, and the etchant with its waters, each at 1 mol/L but for water, which is pure. Every method's barrier is along the path whose top is the lowest found by ωB97M-V, though it may start from a minimum beside that path, and every method's highest free energy is on that same path, which needn't be the lowest by the other methods. These calculations missed their check against measurements. ωB97M-V's barriers are 13 kJ/mol (17%) off on average for molecules in water, and order 49 of 53 clearly different pairs rightly, but its differences are about as far off as the measured ones are large. Against films' etch rates it's 27 kJ/mol (30%) off for Si, Ge and their compounds, and 44 (54%) too low for metals' oxides. It orders only 24 of 35 clear pairs of films rightly, and wrongly makes nitride faster than silica in dilute HF, and Ge slower than Si in H₂O₂."], "members": [{"member": "Si(OH)₃–OSiH₃", "note": "Associative.", "ωB97M-V": 56.0, "PBE0-D3(BJ)": 66.4, "r²SCAN-D4": 60.3, "LC-ωPBE-D3(BJ)": 62.8, "CCSD(T)": 59.8, "ωB97M-V in C-PCM": 58.9}, {"member": "Si(OH)₃–NHSiH₃", "note": "Associative.", "ωB97M-V": 54.3, "PBE0-D3(BJ)": 58.7, "r²SCAN-D4": 50.2, "LC-ωPBE-D3(BJ)": 53.0, "ωB97M-V in C-PCM": 60.3}, {"member": "Si(OH)₃–N(SiH₃)₂", "note": "Associative.", "ωB97M-V": 70.7, "PBE0-D3(BJ)": 78.9, "r²SCAN-D4": 71.0, "LC-ωPBE-D3(BJ)": 80.1, "ωB97M-V in C-PCM": 74.7}, {"member": "Si(OH)₃–CH₂SiH₃", "note": "Associative. Its record lists a doubt.", "ωB97M-V": 124.8, "PBE0-D3(BJ)": 133.2, "r²SCAN-D4": 126.3, "LC-ωPBE-D3(BJ)": 140.9, "ωB97M-V in C-PCM": 125.0}], "agreement": {"margin": 4.0, "all methods": {"on_each_member's_sign": {"agree": 4, "disagree": 0}, "on_each_pair's_order": {"agree": 5, "disagree": 0, "too_close_to_tell": 1}}, "PBE0-D3(BJ) against ωB97M-V": {"on_each_member's_sign": {"agree": 4, "disagree": 0}, "on_each_pair's_order": {"agree": 5, "disagree": 0, "too_close_to_tell": 1}, "mean_difference": 7.85, "mean_absolute_difference_as_percent_of_the_mean_size": 10.3, "mean_absolute_difference_in_changes_between_members_as_percent_of_their_mean_size": 8.0}, "r²SCAN-D4 against ωB97M-V": {"on_each_member's_sign": {"agree": 4, "disagree": 0}, "on_each_pair's_order": {"agree": 5, "disagree": 0, "too_close_to_tell": 1}, "mean_difference": 0.5, "mean_absolute_difference_as_percent_of_the_mean_size": 3.3, "mean_absolute_difference_in_changes_between_members_as_percent_of_their_mean_size": 11.7}, "LC-ωPBE-D3(BJ) against ωB97M-V": {"on_each_member's_sign": {"agree": 4, "disagree": 0}, "on_each_pair's_order": {"agree": 5, "disagree": 0, "too_close_to_tell": 1}, "mean_difference": 7.75, "mean_absolute_difference_as_percent_of_the_mean_size": 11.0, "mean_absolute_difference_in_changes_between_members_as_percent_of_their_mean_size": 24.2}, "ωB97M-V in C-PCM against ωB97M-V": {"on_each_member's_sign": {"agree": 4, "disagree": 0}, "on_each_pair's_order": {"agree": 5, "disagree": 0, "too_close_to_tell": 1}, "mean_difference": 3.28, "mean_absolute_difference_as_percent_of_the_mean_size": 4.3, "mean_absolute_difference_in_changes_between_members_as_percent_of_their_mean_size": 8.2}}}, {"quantity": "the path's highest free energy above the separate reactants at 25 °C, in kJ/mol", "methods_and_checks": ["Each cluster is a free molecule, whose name gives the bond that breaks after a dash, or as atoms 1 and 2 of its SMILES, and one step's rate isn't a film's etch rate. The functionals' values are def2-TZVPD single points by PySCF 2.15.1, in SMD water unless another continuum is named, on B3LYP-D4's structures, which a learned potential proposed, and with B3LYP-D4's vibrations. Any CCSD(T) is Psi4 1.11's DLPNO, with MP2's correction to the basis limit and ωB97M-V's solvation. The separate reactants are the cluster alone, and the etchant with its waters, each at 1 mol/L but for water, which is pure. Every method's barrier is along the path whose top is the lowest found by ωB97M-V, though it may start from a minimum beside that path, and every method's highest free energy is on that same path, which needn't be the lowest by the other methods. These calculations missed their check against measurements. ωB97M-V's barriers are 13 kJ/mol (17%) off on average for molecules in water, and order 49 of 53 clearly different pairs rightly, but its differences are about as far off as the measured ones are large. Against films' etch rates it's 27 kJ/mol (30%) off for Si, Ge and their compounds, and 44 (54%) too low for metals' oxides. It orders only 24 of 35 clear pairs of films rightly, and wrongly makes nitride faster than silica in dilute HF, and Ge slower than Si in H₂O₂."], "members": [{"member": "Si(OH)₃–OSiH₃", "ωB97M-V": 32.6, "PBE0-D3(BJ)": 38.3, "r²SCAN-D4": 31.8, "LC-ωPBE-D3(BJ)": 41.0, "CCSD(T)": 38.5, "ωB97M-V in C-PCM": 28.8}, {"member": "Si(OH)₃–NHSiH₃", "ωB97M-V": 44.4, "PBE0-D3(BJ)": 43.9, "r²SCAN-D4": 34.1, "LC-ωPBE-D3(BJ)": 47.1, "ωB97M-V in C-PCM": 42.5}, {"member": "Si(OH)₃–N(SiH₃)₂", "ωB97M-V": 49.3, "PBE0-D3(BJ)": 52.9, "r²SCAN-D4": 44.1, "LC-ωPBE-D3(BJ)": 60.2, "ωB97M-V in C-PCM": 45.6}, {"member": "Si(OH)₃–CH₂SiH₃", "ωB97M-V": 108.3, "PBE0-D3(BJ)": 111.8, "r²SCAN-D4": 104.4, "LC-ωPBE-D3(BJ)": 126.4, "ωB97M-V in C-PCM": 102.6}], "agreement": {"margin": 4.0, "all methods": {"on_each_member's_sign": {"agree": 4, "disagree": 0}, "on_each_pair's_order": {"agree": 4, "disagree": 0, "too_close_to_tell": 2}}, "PBE0-D3(BJ) against ωB97M-V": {"on_each_member's_sign": {"agree": 4, "disagree": 0}, "on_each_pair's_order": {"agree": 6, "disagree": 0}, "mean_difference": 3.07, "mean_absolute_difference_as_percent_of_the_mean_size": 5.7, "mean_absolute_difference_in_changes_between_members_as_percent_of_their_mean_size": 8.1}, "r²SCAN-D4 against ωB97M-V": {"on_each_member's_sign": {"agree": 4, "disagree": 0}, "on_each_pair's_order": {"agree": 5, "disagree": 0, "too_close_to_tell": 1}, "mean_difference": -5.05, "mean_absolute_difference_as_percent_of_the_mean_size": 8.6, "mean_absolute_difference_in_changes_between_members_as_percent_of_their_mean_size": 12.8}, "LC-ωPBE-D3(BJ) against ωB97M-V": {"on_each_member's_sign": {"agree": 4, "disagree": 0}, "on_each_pair's_order": {"agree": 6, "disagree": 0}, "mean_difference": 10.0, "mean_absolute_difference_as_percent_of_the_mean_size": 17.1, "mean_absolute_difference_in_changes_between_members_as_percent_of_their_mean_size": 21.0}, "ωB97M-V in C-PCM against ωB97M-V": {"on_each_member's_sign": {"agree": 4, "disagree": 0}, "on_each_pair's_order": {"agree": 5, "disagree": 0, "too_close_to_tell": 1}, "mean_difference": -3.77, "mean_absolute_difference_as_percent_of_the_mean_size": 6.4, "mean_absolute_difference_in_changes_between_members_as_percent_of_their_mean_size": 5.0}}}]}